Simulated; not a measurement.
{"formula": "CaIn2As2O7", "space_group": "R32", "property": "orbital make-up of the electronic states", "method": {"name": "r²SCAN, with Löwdin's projections of the states", "program": "our DFT code", "known_error": "In our tests on 61 crystals, our DFT code and VASP agreed within 0.05 eV on a centre and 1 point on a share nine times in ten, but another choice of orbitals often changes a share by 10 to 60% of itself, and typically moves a centre by 0.1 eV, or by 0.3 for an early metal's d and 0.7 for a metal's p."}, "notes": ["Our DFT code projects the states on free atoms' orbitals, made orthogonal by Löwdin's method, and our own script averages over energy, so counts and shares are approximate.", "A shell's centre is the mean energy of the middle 80% of its filled states, over all its element's atoms, and its marks are the means around their 10% and 90% points. Its count includes its share of the bonds, so a formally empty shell has one too.", "What a shell has below the lowest energy that is counted, as in the 2s bands of N, O and F, is left out, so its count can be short.", "Energies are from the valence-band top, and states are counted down to −12 eV, or −17 for In 5s and As 4s. A shell may have gaps between its marks, so its centre is a mean and needn't be a level. Weight in a distant band can pull a mark far out, and the centre too.", "The shares of the highest filled and the lowest empty state are means over any states that are degenerate with them. Those within 0.3 eV can differ, since a flatter band nearby can outweigh that state.", "The rest of the states lies in shells that aren't named, such as most elements' outer s, or in no orbital, as between the atoms. Most metals' empty p shells aren't projected on, so their neighbours' counts and shares take in part of that weight.", "The empty d shell of Ca is projected on for the shares, and not for the counts.", "The d shell of Ca is wide enough to take in part of the neighbours' states, so its weight in the filled states can be too high.", "These states are calculated without spin–orbit coupling, which would split In 5p.", "The remaining notes are on the crystal's structure and ground state.", "The gap in r²SCAN is typically 20 to 30% too narrow, by our tests."], "values": {"filled_shells": {"In 5s": {"electrons_per_atom": 0.6, "centre_eV": -5.36, "lower_mark_eV": -6.6, "upper_mark_eV": -3.3}, "In 5p": {"electrons_per_atom": 0.8, "centre_eV": -3.25, "lower_mark_eV": -5.7, "upper_mark_eV": -1.2}, "As 4s": {"electrons_per_atom": 1.3, "centre_eV": -6.86, "lower_mark_eV": -9.3, "upper_mark_eV": -0.3}, "As 4p": {"electrons_per_atom": 1.7, "centre_eV": -3.75, "lower_mark_eV": -5.5, "upper_mark_eV": -0.4}, "O 2p": {"electrons_per_atom": 5.0, "centre_eV": -2.79, "lower_mark_eV": -5.8, "upper_mark_eV": -0.6}}, "shares_within_0.3_eV_of_the_valence_band_top_percent": {"O 2p": 71, "As 4p": 13, "As 4s": 12, "Ca 3d": 1, "the rest": 2}, "shares_within_0.3_eV_of_the_conduction_band_bottom_percent": {"In 5s": 42, "O 2p": 17, "As 4p": 14, "In 5p": 1, "As 4s": 1, "Ca 3d": 1, "the rest": 25}, "shares_of_the_highest_filled_state_percent": {"O 2p": 74, "As 4p": 12, "As 4s": 12, "Ca 3d": 1, "the rest": 2}, "shares_of_the_lowest_empty_state_percent": {"In 5s": 43, "As 4p": 14, "O 2p": 12, "As 4s": 1, "In 5p": 1, "the rest": 30}}, "structure": {"cell": {"a": 5.402, "c": 24.955}, "sites": [["Ca", "3a", 0, 0, 0], ["In", "6c", 0, 0, 0.4215], ["As", "6c", 0, 0, 0.2394], ["O", "3b", 0, 0, 0.5], ["O", "18f", -0.0022, 0.2864, 0.2748]], "relaxed_in": "r²SCAN", "starting_structure": "a guess, made by putting other elements into a known structure and scaling its cell"}, "ground_state": {"method": "r²SCAN", "program": "our DFT code", "energy_above_hull_meV_per_atom": 154, "magnetic_order": "none"}, "run_times": {"this_property": ["Our DFT code, r²SCAN single point with density of states, 2 runs (12 atoms, 6×6×6 k-mesh, 12×12×12 k-mesh for the density of states): 29 to 38 s each on 16 vCPUs (AMD EPYC).", "Of these, the runs added for the analysis of the shells (methods run: r²SCAN) used 10 vCPU-minutes.", "Of these, the runs added for the analysis of the band edges (methods run: r²SCAN) used 7.7 vCPU-minutes.", "A calculation may also rest on runs that weren't added for it."]}}